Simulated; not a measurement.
{"material": "amorphous Si₆₂Ta₂₀Mg₁₈ oxynitride with 36% N", "family": "silicate, aluminate and oxynitride glasses", "design": {"Al": 0, "Mg": 18, "Sr": 0, "La": 0, "Y": 0, "Sc": 0, "Ta": 20, "Ti": 0, "nitrogen": 36}, "nominal_atomic_percent": {"Si": 23.6, "Ta": 7.61, "Mg": 6.85, "O": 39.64, "N": 22.3}, "method": "One small cell of this glass, which a learned potential quenched from the melt. r²SCAN in the DFT code relaxed the atoms without spin, in a cell whose volume the potential had set, and HSE06 was run on the result. A gap lies between a cell's highest filled and lowest empty levels at Γ, so tail and defect states count. The formation energy is from the elements' crystals and O₂ and N₂ molecules, with no correction. The quench is many orders of magnitude faster than any real melt's, and the glass has no hydrogen or pores, so a deposited film may be denser or lighter. This composition may crystallise, unmix or lose nitrogen when it is really melted.", "check_against_measurements": "None of these values has been checked against measurements.", "atoms_in_the_cell": {"Mg": 6, "N": 18, "O": 32, "Si": 19, "Ta": 6}, "shows_crystalline_order": false, "formation_energy_ev_per_atom": -2.162, "r2scan_gap_ev": 2.63, "hse06_gap_ev": 3.593, "relaxation": {"converged": true, "steps": 15, "energy_change_ev": -0.347, "largest_force_left_ev_per_angstrom": 0.054}, "structure_from_the_learned_potential": {"cubic_cell_side_angstrom": 10.211, "positions_angstrom": {"Mg": [[2.703, 9.747, 0.776], [8.088, 10.174, 9.443], [4.73, 8.915, 4.146], [2.826, 3.52, 1.541], [6.255, 1.651, 7.174], [1.275, 2.232, 7.353]], "N": [[6.619, 5.289, 2.223], [9.587, 8.176, 3.379], [2.801, 4.917, 4.308], [0.867, 0.324, 6.672], [8.248, 5.368, 7.073], [7.628, 6.704, 4.556], [0.089, 5.73, 8.402], [10.137, 9.572, 9.163], [4.364, 9.669, 2.203], [3.309, 1.507, 0.764], [6.824, 9.819, 7.705], [5.97, 7.055, 6.814], [9.223, 8.106, 6.902], [0.243, 6.141, 5.38], [4.78, 1.171, 8.549], [3.232, 5.818, 8.948], [4.98, 7.264, 0.542], [4.159, 8.534, 8.277]], "O": [[2.806, 3.003, 8.624], [7.178, 3.256, 7.848], [8.053, 1.563, 0.303], [5.407, 2.108, 5.468], [0.975, 9.322, 1.603], [6.751, 8.412, 2.368], [1.588, 8.17, 7.562], [6.415, 9.336, 4.958], [2.182, 7.394, 3.173], [1.949, 4.493, 6.791], [4.46, 4.187, 6.98], [9.973, 2.918, 8.302], [4.624, 3.574, 0.107], [1.379, 4.522, 0.65], [4.807, 6.866, 3.684], [0.029, 7.143, 0.594], [6.011, 1.637, 2.002], [2.995, 6.823, 6.081], [9.301, 5.416, 2.878], [6.128, 5.377, 9.062], [1.581, 9.889, 4.017], [3.329, 9.422, 5.784], [3.876, 2.389, 3.13], [6.006, 9.534, 10.164], [2.619, 1.881, 5.501], [8.472, 4.6, 0.346], [8.207, 3.045, 2.49], [5.754, 4.755, 4.927], [8.204, 0.44, 2.831], [8.647, 9.03, 0.942], [2.442, 7.827, 0.048], [3.726, 5.318, 1.878]], "Si": [[2.029, 0.298, 5.478], [0.269, 9.193, 7.553], [7.641, 1.658, 1.835], [3.165, 4.476, 7.917], [3.335, 6.151, 3.241], [10.155, 8.746, 0.377], [1.905, 5.648, 5.584], [3.084, 8.224, 6.938], [1.032, 8.627, 3.131], [6.282, 5.934, 3.868], [5.528, 8.721, 1.309], [8.267, 9.051, 2.544], [9.249, 6.56, 4.075], [3.986, 2.201, 9.569], [9.617, 6.401, 6.943], [8.213, 4.586, 1.976], [4.453, 1.201, 2.034], [5.368, 9.807, 8.622], [3.809, 7.358, 9.485]], "Ta": [[8.716, 4.148, 8.662], [5.412, 5.313, 0.624], [4.075, 3.169, 4.92], [1.269, 6.034, 9.872], [7.212, 8.397, 6.317], [6.301, 5.238, 7.046]]}}, "structure_relaxed_by_dft": {"cubic_cell_side_angstrom": 10.211, "positions_angstrom": {"Mg": [[2.648, 9.75, 0.822], [8.11, 10.185, 9.481], [4.843, 8.9, 4.157], [2.768, 3.506, 1.577], [6.305, 1.699, 7.225], [1.357, 2.277, 7.255]], "N": [[6.655, 5.306, 2.109], [9.535, 8.134, 3.403], [2.719, 4.932, 4.282], [0.875, 0.337, 6.684], [8.252, 5.399, 7.138], [7.558, 6.552, 4.538], [0.138, 5.691, 8.371], [10.116, 9.565, 9.178], [4.334, 9.688, 2.236], [3.32, 1.517, 0.746], [6.832, 9.821, 7.753], [5.958, 7.051, 6.83], [9.211, 8.138, 6.926], [0.189, 6.125, 5.392], [4.8, 1.215, 8.533], [3.26, 5.83, 8.96], [4.946, 7.307, 0.563], [4.147, 8.567, 8.281]], "O": [[2.856, 3.056, 8.601], [7.198, 3.294, 7.941], [8.086, 1.552, 0.324], [5.393, 2.051, 5.52], [0.916, 9.33, 1.626], [6.716, 8.459, 2.388], [1.584, 8.184, 7.589], [6.539, 9.308, 4.969], [2.156, 7.41, 3.146], [1.987, 4.477, 6.772], [4.544, 4.261, 6.948], [9.999, 2.828, 8.196], [4.679, 3.586, 0.111], [1.376, 4.512, 0.616], [4.791, 6.854, 3.662], [0.046, 7.13, 0.592], [6.025, 1.623, 1.962], [2.958, 6.823, 6.094], [9.335, 5.398, 2.84], [6.225, 5.475, 9.211], [1.528, 9.867, 4.036], [3.318, 9.41, 5.776], [3.894, 2.381, 3.109], [5.931, 9.597, 10.199], [2.611, 1.863, 5.461], [8.6, 4.532, 0.333], [8.179, 3.058, 2.506], [5.56, 4.527, 4.483], [8.218, 0.438, 2.836], [8.61, 8.996, 0.947], [2.421, 7.845, 0.039], [3.686, 5.312, 1.891]], "Si": [[2.018, 0.3, 5.477], [0.28, 9.216, 7.572], [7.664, 1.657, 1.841], [3.215, 4.514, 7.878], [3.284, 6.153, 3.258], [10.117, 8.725, 0.381], [1.86, 5.642, 5.563], [3.061, 8.234, 6.937], [0.982, 8.619, 3.14], [6.241, 5.855, 3.772], [5.495, 8.751, 1.327], [8.252, 9.051, 2.555], [9.183, 6.5, 4.067], [4.005, 2.236, 9.562], [9.611, 6.438, 6.972], [8.272, 4.569, 1.923], [4.475, 1.205, 2.011], [5.353, 9.844, 8.634], [3.793, 7.391, 9.489]], "Ta": [[8.815, 4.078, 8.655], [5.34, 5.352, 0.679], [4.178, 3.167, 4.865], [1.281, 6.035, 9.863], [7.224, 8.419, 6.407], [6.338, 5.308, 7.319]]}}, "run_times": ["a learned potential's quench at 7 K/ps in LAMMPS, 4 melts to a run, 4 runs (397 to 401 atoms): 3,838 to 3,913 s each on 4 vCPUs (AMD EPYC).", "a learned potential's quench of 6 small cells in LAMMPS (81 atoms): 254 s on 4 vCPUs (AMD EPYC).", "r²SCAN relaxation, 6 runs (79 to 81 atoms): 20 to 125 s each on 16 vCPUs (AMD EPYC, Intel Xeon).", "r²SCAN single point, 6 runs (79 to 81 atoms): 9 to 13 s each on 16 vCPUs (AMD EPYC, Intel Xeon).", "HSE06 single point, 6 runs (79 to 81 atoms): 28 to 44 s each on 16 vCPUs (Intel Xeon)."]}